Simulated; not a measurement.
{"property": "energy of slip along a plane", "host": "SiC", "host_structure": "4H", "slip": "slip by 1/3[-1 1 0 0] on (0 0 0 1), in the glide set", "condition": "−3% of normal strain", "series": ["The slip by 1/3[-1 1 0 0] on (0 0 0 1), in the glide set in 4H-SiC, by normal strain"], "definition": "It's the generalised stacking-fault energy: the excess over the perfect crystal, for each unit of area, as the crystal above a plane slips on that below. Its highest value is the unstable fault energy, and isn't a dislocation's Peierls barrier. On the straight path the atoms and the cell relax only along the normal. No atom relaxes along the vector, and the plane keeps its smallest cell, so a lower route may exist. Where the plane has unlike gaps between its layers of atoms, the curve is for one of them, which the structure shows. The strain lies along the normal, with the plane's lattice held. Every functional's energy is at r²SCAN's constant normal stress, and counts the work done against that, which is most of the strain's effect, so their agreement on it says little.", "method": "r²SCAN, with plane waves and PAW, in a leaning periodic cell of 16 atoms with no vacuum, and one slip plane in its 20 Å. The learned potential PET-MAD mapped 77 shifts, up to 0.6 Å to either side of the straight path, in the unstrained neutral crystal. It found no route over 4% lower, and r²SCAN's top fell by under 2% when it was shaken and freed sideways. The plane waves faded out smoothly about a cutoff of 390 eV, with Gaussian smearing of 0.05 eV, and energies are taken to zero width. It was relaxed on 9×9×1 k-points, and its energy is on 15×15×1. The DFT code's search for lower electronic states ran on each final structure, and included magnetic ones. HSE06, PBEsol and LDA repeated the highest points and the end as single points on r²SCAN's structures, at 390, 390 and 390 eV. The structures were scaled by 1.000 for PBEsol and 0.994 for LDA, which brings the pure host to that functional's own volume. HSE06 took the coarser mesh, and its energies add r²SCAN's change from that to the finer one. There is no spin–orbit coupling, and no vibration or temperature. Neighbours are listed out to 2.30 Å, or to 1.22 times the nearest one's distance if that is more.", "known_errors": "The energy of slip hasn't been checked against measurements. Cells half as long again moved six curves' tops by 0.3% on average. A search on a wider grid, with about four times the points, found no lower unbroken path for any of 20 curves drawn at random. The effect of strain or of carriers hasn't been checked against measurements.", "geometry_r2SCAN": {"vector_in_the_printed_cells_ang": [0.0, -1.777, 0.0], "its_length_ang": 1.777, "gap_between_the_atomic_planes_ang": 0.586}, "straight_path": {"highest_energy_mJ_per_m2": {"r2SCAN": 3340, "HSE06": 3411, "PBEsol": 3244, "LDA": 3339}, "its_share_of_the_vector": 0.5, "steepest_slope_r2SCAN_GPa": 59.75, "curve_r2SCAN": {"share_of_the_vector": [0.1, 0.2, 0.3, 0.4, 0.5, 0.6, 0.7, 0.8, 0.9, 1.0], "energy_mJ_per_m2": [478, 1475, 2455, 3116, 3340, 3100, 2434, 1465, 488], "restoring_stress_GPa": [47.46, 59.58, 47.98, 25.47, -0.53, -26.14, -47.78, -58.59, -46.4, -0.01], "expansion_along_the_normal_ang": [0.02, 0.05, 0.09, 0.12, 0.12, 0.11, 0.09, 0.05, 0.02, 0.0], "gap_on_the_mesh_eV": [2.46, 1.6, 0.9, 0.52, 0.42, 0.57, 0.93, 1.5, 2.19, 2.54], "shortest_distance_across_the_plane_ang": ["C–Si 1.80", "C–Si 1.76", "C–Si 1.74", "C–Si 1.72", "C–Si 1.72", "C–Si 1.73", "C–Si 1.74", "C–Si 1.76", "C–Si 1.80", "C–Si 1.87"]}, "at_the_highest_point_r2SCAN": {"on_the_coarser_mesh_mJ_per_m2": 3340, "nearest_inequivalent_atoms": [{"element": "C", "height_ang": -2.8, "neighbours_ang": "1 Si at 1.843, 3 Si at 1.874", "bader_charge_e": -2.92}, {"element": "Si", "height_ang": -2.2, "neighbours_ang": "1 C at 1.819, 3 C at 1.874", "bader_charge_e": 2.93}, {"element": "C", "height_ang": -0.39, "neighbours_ang": "2 Si at 1.722, 1 Si at 1.819", "bader_charge_e": -2.86}, {"element": "Si", "height_ang": 0.39, "neighbours_ang": "2 C at 1.722, 1 C at 1.826", "bader_charge_e": 2.86}, {"element": "C", "height_ang": 2.21, "neighbours_ang": "1 Si at 1.826, 3 Si at 1.873", "bader_charge_e": -2.95}, {"element": "Si", "height_ang": 2.8, "neighbours_ang": "1 C at 1.849, 3 C at 1.873", "bader_charge_e": 2.93}], "cell_ang": [[3.078, 0.0, 0.0], [1.539, 2.665, 0.0], [0.0, -0.888, 19.673]], "atoms_ang": ["Si 3.078 0.000 0.327", "C 3.078 0.000 2.170", "Si 1.539 0.888 2.774", "C 1.539 0.888 4.622", "Si 3.078 0.000 5.218", "C 3.078 0.000 7.061", "Si 3.078 1.777 7.657", "C 3.078 1.777 9.476", "Si 1.539 1.777 10.248", "C 1.539 1.777 12.074", "Si 1.539 0.000 12.665", "C 1.539 0.000 14.514", "Si 1.539 1.777 15.110", "C 1.539 1.777 16.953", "Si 3.078 0.888 17.557", "C 3.078 0.888 19.405"]}}, "perfect_crystal_r2SCAN": {"space_group": "P6_3mc (186)", "unstrained_cell_to_which_the_indices_refer": {"a_ang": 3.078, "b_ang": 3.078, "c_ang": 10.076, "alpha": 90.0, "beta": 90.0, "gamma": 120.0}, "bulk_modulus_at_fixed_shape_and_sites_GPa": 227, "unstrained_gap_eV": 2.61, "stress_xx_yy_zz_GPa_tension_positive": [-1.9, -1.9, -18.3], "atoms": [{"element": "Si", "neighbours_ang": "1 C at 1.850, 3 C at 1.871", "bader_charge_e": 2.93}, {"element": "C", "neighbours_ang": "1 Si at 1.850, 3 Si at 1.874", "bader_charge_e": -2.92}, {"element": "Si", "neighbours_ang": "1 C at 1.855, 3 C at 1.874", "bader_charge_e": 2.92}]}, "run_times": ["r²SCAN relaxation of the perfect crystal, in the DFT code (8 atoms): 12 s on 8 vCPUs (AMD EPYC).", "a search of paths of slip on the learned potential PET-MAD (16 atoms): 25 s on 16 vCPUs (Intel Xeon).", "r²SCAN single points of the perfect crystal, in the DFT code (8 atoms): 18 s on 8 vCPUs (AMD EPYC).", "r²SCAN relaxations and single points along a slip, in the DFT code, 2 runs (16 atoms): 21 to 110 s each on 16 vCPUs (AMD EPYC).", "HSE06 single points on r²SCAN's structures, in the DFT code (16 atoms): 14 s on one H200.", "PBEsol search for the perfect crystal's volume, in the DFT code (8 atoms): 4 s on 8 vCPUs (AMD EPYC).", "PBEsol single points on r²SCAN's structures, in the DFT code (16 atoms): 14 s on 16 vCPUs (AMD EPYC).", "LDA search for the perfect crystal's volume, in the DFT code (8 atoms): 5 s on 8 vCPUs (AMD EPYC).", "LDA single points on r²SCAN's structures, in the DFT code (16 atoms): 14 s on 16 vCPUs (AMD EPYC)."]}